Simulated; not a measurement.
{"material": "P4₃2₁2 Y₂Ge₂O₇(100) on I4₁/amd ZrSiO₄(100)", "family": "junctions of semiconductors and insulators", "design": {"substrate": "ZrSiO4", "film": "Y2Ge2O7", "fit": 1}, "method": "One abrupt interface between two stoichiometric slabs in vacuum, at 0 K, with the film strained to the substrate. Indices are on the axes of each space group's standard setting. Each crystal was relaxed beforehand in r²SCAN+rVV10 in VASP. The learned potential PET-MAD ranked its faces and endings, and with D3 chose the arrangement, and but for magnetic metals and some other magnets set the film's thinning and inner displacements and each slab's far face, which DFT holds as they are. r²SCAN+rVV10 in our DFT code (PAW, 480 eV, dipole correction) relaxed up to 6 Å on each side of the interface, and the same atoms of each slab alone, for up to three pairs of endings. The values are those of the pair with the highest work of separation less the cost of its two cuts, which is the potential's less what the bare slabs gain in DFT. That pair's bare film is then compared, by its shape, with a table, made once beforehand, of the substrates that this library's calculations relaxed for the same cut of its face. Here the most like of them lies clearly above the lowest in a cell that tiles this one, of those with no more paired anions. So the film is also started from that lowest slab, strained to fit, and relaxed and run in the same way as the search's. It ends 0.08 J/m² lower, so the work of separation, the film's bare levels and the dipole are that film's. The field that carries the film's band edges to the interface in the joined cell is still fitted with the search's own film. Band edges are those of the unstrained bulk crystals in HSE06, plus any spin–orbit shift, lined up by the atoms' potentials in each slab's middle, and followed to the interface along any field there. The spin–orbit shifts of ZrSiO₄ and Y₂Ge₂O₇ are from r²SCAN in VASP.", "check_against_measurements": {"summary": "The valence offsets were compared with published measurements on 103 pairs, whatever face was measured, and the conduction offsets on 40, many of them derived from measured gaps. They were 0.91 and 0.93 eV off (root mean square). Half of the valence offsets were within 0.38 eV, but 19 missed by over 1 eV, and the worst by 3.9 eV. Sorted afterwards, those with a face that is said to be made neutral by a partly filled plane, or with a warning of a field, did no better than predicting no change, and those with a gap of over 6 eV were about 1.2 eV off. The work and the dipole are unchecked. About a fifth of the library was added after this comparison: most of its magnets, ordered alloys and semimetals, every crystal of over 24 atoms, and those with Pr, Nd or a noble gas.", "properties": {"valence offset": {"bar": "missed, with a mean error in a change of 0.92 eV, against a bar of 0.35 and 1.76 for predicting no change", "least_change_taken_as_resolved": "0.95 eV"}, "conduction offset": {"bar": "missed, with a mean error in a change of 0.70 eV, against a bar of 0.35 and 1.42 for predicting no change", "least_change_taken_as_resolved": "0.95 eV"}}}, "warnings": ["Only those faces of Y₂Ge₂O₇ that have small cells were tried, so it may have one of lower energy.", "Nothing tests how far the two crystals would react in time, or whether this interface could be grown. Other faces, endings or oxygen contents can give very different values."], "caution": "Some of these results are doubtful; see the notes after them.", "substrate": {"formula": "ZrSiO4", "space_group": "I4_1/amd", "lattice_lengths_A": [6.605, 6.605, 5.99], "face": "(100)", "cells_in_the_ending": 1, "outer_planes_before_relaxing": "O₂, Zr₂Si₂O₄ at 1.2 Å, O₂ at 2.4 Å", "on_the_relaxed_bare_face": "each element's outermost atom lies at a depth of 0.0 Å for O, 1.1 Å for Si and 1.2 Å for Zr", "hse06_gap_eV": 6.49, "r2scan_rvv10_gap_without_spin_orbit_coupling_eV": 5.27, "spin_orbit_coupling_included": true, "bare_ionisation_energy_eV": 9.0, "bare_electron_affinity_eV": 2.52}, "film": {"formula": "Y2Ge2O7", "space_group": "P4_32_12", "lattice_lengths_A": [6.799, 6.799, 12.379], "face": "(100)", "cells_in_the_ending": 1, "outer_planes_before_relaxing": "O₂, O at 1.0 Å, Y₂GeO at 1.3 Å, GeO₂ at 1.8 Å (the cut goes through a plane of Y₂GeO₄, and leaves it partly filled, with O₂)", "on_the_relaxed_bare_face": "each element's outermost atom lies at a depth of 0.0 Å for O, 0.7 Å for Y and 1.0 Å for Ge", "note": "The lattice lengths are the unstrained crystal's, and the bare levels the strained film's.", "hse06_gap_eV": 5.83, "r2scan_rvv10_gap_without_spin_orbit_coupling_eV": 4.65, "spin_orbit_coupling_included": true, "bare_ionisation_energy_eV": 8.08, "bare_electron_affinity_eV": 2.25}, "fit": "1 cell of Y₂Ge₂O₇(100) on 2 of ZrSiO₄(100), with [010] along [010], in 79.1 Å² and 276 atoms; the film is strained by −2.9% and −3.2% in the plane and +2.2% along its normal", "values": {"valence_offset_eV": -0.45, "conduction_offset_eV": -1.11, "work_of_separation_J_per_m2": 1.28, "shortest_distance_across_A": 1.97, "interface_dipole_eV": -1.37, "alignment": "staggered (type II), with the lower conduction edge in Y₂Ge₂O₇ and the higher valence edge in ZrSiO₄"}, "standard_errors": {}, "definitions": {"valence_offset_eV": "The film's valence edge less the substrate's.", "conduction_offset_eV": "The film's conduction edge less the substrate's.", "work_of_separation_J_per_m2": "The energy to part the interface into two relaxed slabs, with the film still strained.", "shortest_distance_across_A": "The shortest distance between an atom of the substrate and one of the film.", "interface_dipole_eV": "How far joining raises the film's levels against the substrate's, from where a common vacuum level puts them."}, "search": ["the learned potential PET-MAD, with D3's dispersion, relaxed 32 placings, and has a work of separation of 1.37 J/m² for this one, against its own bare slabs", "ZrSiO₄ ends, before relaxing and in one cell of its face, in O₂, Zr₂Si₂O₄ at 1.2 Å, O₂ at 2.4 Å", "Y₂Ge₂O₇ ends, before relaxing and in one cell of its face, in O₂, O at 1.0 Å, Y₂GeO at 1.3 Å, GeO₂ at 1.8 Å (the cut goes through a plane of Y₂GeO₄, and leaves it partly filled, with O₂)", "Y₂Ge₂O₇ is chiral, and the search may have laid it in either hand"], "other_endings": [], "bonding": "shortest distance across 1.97 Å (Ge–O, the film's atom first); contacts within 1.17 times their covalent radii and 0.7 Å of both atoms' shortest: Ge–O 1.3 per nm² at 1.97 Å, O–Zr 3.8 per nm² at 2.03–2.23 Å, Y–O 3.8 per nm² at 2.15–2.77 Å", "structure": {"cell_A": [[0.0, 6.605, 0.0], [-11.979, 0.0, 0.0], [0.0, 0.0, 56.0]], "symbols": "O O Zr Zr Si Si O O O O O O O O Zr Zr Si Si O O O O O O O O Zr Zr Si Si O O O O O O O O Zr Zr Si Si O O O O O O O O Zr Zr Si Si O O O O O O O O Zr Zr Si Si O O O O O O O O Zr Zr Si Si O O O O O O O O Zr Zr Si Si O O O O O O O O Zr Zr Si Si O O O O O O O O Zr Zr Si Si O O O O O O O O Zr Zr Si Si O O O O O O O O Zr Zr Si Si O O O O O O O O O Ge Y O Y Ge O O O O O O Ge Y O Y Ge O O O O O O Ge Y O Y Ge O O O O O O Ge Y O Y Ge O O O O O O Ge Y O Y Ge O O O O O O Ge Y O Y Ge O O O O O O Ge Y O Y Ge O O O O O O Ge Y O Y Ge O O O O O O Ge Y O Y Ge O O O O O O Ge Y O Y Ge O O O O O O Ge Y O Y Ge O O O O O O Ge Y O Y Ge O O O", "substrate_atoms": 144, "positions_from_the_learned_potential_A": [[-1.24, 3.3, 7.39], [-0.26, 6.6, 7.38], [-4.56, 6.6, 8.6], [-2.92, 3.3, 8.61], [-6.02, 3.3, 8.44], [-1.47, 6.6, 8.44], [-4.88, 2.11, 8.43], [-2.6, 1.19, 8.43], [-4.88, 4.49, 8.43], [-2.6, 5.41, 8.43], [-0.49, 6.6, 9.79], [-1.01, 3.3, 9.79], [-4.09, 6.6, 10.64], [-3.4, 3.3, 10.64], [-1.48, 3.3, 11.86], [-6.01, 6.61, 11.86], [-3.0, 6.6, 11.86], [-4.48, 3.3, 11.86], [-1.93, 5.38, 11.86], [-5.55, 4.52, 11.86], [-1.93, 1.22, 11.86], [-5.55, 2.08, 11.86], [-3.42, 3.3, 13.08], [-4.07, 0.0, 13.08], [-1.07, 3.3, 13.94], [-0.42, 0.0, 13.94], [-4.49, 0.0, 15.16], [-2.99, 3.3, 15.16], [-5.99, 3.3, 15.16], [-1.5, 0.0, 15.16], [-4.92, 2.08, 15.16], [-2.57, 1.22, 15.16], [-4.92, 4.52, 15.16], [-2.57, 5.39, 15.16], [-0.42, 0.0, 16.38], [-1.07, 3.3, 16.38], [-4.07, 0.0, 17.25], [-3.42, 3.3, 17.25], [-1.5, 3.3, 18.46], [-5.99, 0.0, 18.46], [-2.99, 0.0, 18.46], [-4.49, 3.3, 18.46], [-1.92, 5.39, 18.46], [-5.57, 4.52, 18.46], [-1.92, 1.22, 18.46], [-5.57, 2.08, 18.46], [-3.42, 3.3, 19.68], [-4.07, 0.0, 19.68], [-1.07, 3.3, 20.55], [-0.42, 0.0, 20.55], [-4.48, 0.0, 21.78], [-2.99, 3.3, 21.79], [-5.99, 3.29, 21.77], [-1.5, 0.0, 21.76], [-4.92, 2.08, 21.77], [-2.58, 1.21, 21.77], [-4.93, 4.52, 21.8], [-2.58, 5.4, 21.78], [-0.43, 0.03, 22.98], [-1.09, 3.33, 22.99], [-4.05, 0.03, 23.96], [-3.45, 3.24, 23.86], [-1.5, 3.38, 25.2], [-6.0, 6.55, 25.0], [-3.02, 0.11, 25.25], [-4.52, 3.29, 25.06], [-1.91, 5.5, 25.21], [-5.61, 4.48, 24.97], [-1.88, 1.28, 25.22], [-5.59, 2.06, 25.28], [-3.45, 3.43, 26.26], [-4.06, 0.22, 26.48], [-7.23, 3.3, 7.39], [-6.25, 6.6, 7.38], [-10.55, 6.6, 8.6], [-8.91, 3.3, 8.61], [-0.03, 3.3, 8.44], [-7.46, 6.6, 8.44], [-10.87, 2.11, 8.43], [-8.59, 1.19, 8.43], [-10.87, 4.49, 8.43], [-8.59, 5.41, 8.43], [-6.48, 6.6, 9.79], [-7.0, 3.3, 9.79], [-10.08, 6.6, 10.64], [-9.39, 3.3, 10.64], [-7.47, 3.3, 11.86], [-0.02, 6.61, 11.86], [-8.99, 6.6, 11.86], [-10.47, 3.3, 11.86], [-7.92, 5.38, 11.86], [-11.54, 4.52, 11.86], [-7.92, 1.22, 11.86], [-11.54, 2.08, 11.86], [-9.41, 3.3, 13.08], [-10.06, 0.0, 13.08], [-7.06, 3.3, 13.94], [-6.41, 0.0, 13.94], [-10.48, 0.0, 15.16], [-8.98, 3.3, 15.16], [0.0, 3.3, 15.16], [-7.49, 0.0, 15.16], [-10.91, 2.08, 15.16], [-8.56, 1.22, 15.16], [-10.91, 4.52, 15.16], [-8.56, 5.39, 15.16], [-6.41, 0.0, 16.38], [-7.06, 3.3, 16.38], [-10.06, 0.0, 17.25], [-9.41, 3.3, 17.25], [-7.49, 3.3, 18.46], [0.0, 0.0, 18.46], [-8.98, 0.0, 18.46], [-10.48, 3.3, 18.46], [-7.91, 5.39, 18.46], [-11.56, 4.52, 18.46], [-7.91, 1.22, 18.46], [-11.56, 2.08, 18.46], [-9.41, 3.3, 19.68], [-10.06, 0.0, 19.68], [-7.06, 3.3, 20.55], [-6.41, 0.0, 20.55], [-10.48, 0.01, 21.76], [-9.0, 3.3, 21.76], [-0.02, 3.31, 21.78], [-7.5, 6.6, 21.75], [-10.92, 2.09, 21.76], [-8.56, 1.21, 21.73], [-10.91, 4.53, 21.77], [-8.56, 5.38, 21.76], [-6.42, 0.02, 22.96], [-7.07, 3.24, 22.99], [-10.06, 0.09, 23.81], [-9.45, 3.27, 23.82], [-7.55, 3.32, 25.06], [-11.95, 0.05, 24.99], [-9.06, 0.01, 25.12], [-10.52, 3.34, 25.04], [-8.02, 5.36, 24.95], [-11.57, 4.57, 25.02], [-7.93, 1.2, 25.18], [-11.6, 2.14, 25.13], [-9.44, 3.32, 26.24], [-10.22, 0.02, 26.24], [-11.78, 2.74, 48.62], [-3.8, 1.11, 48.25], [-1.06, 0.13, 47.4], [-11.66, 1.33, 47.58], [-11.45, 4.47, 47.33], [-10.53, 6.59, 47.87], [-8.45, 0.0, 46.99], [-2.74, 0.74, 47.02], [-8.87, 1.97, 46.87], [-9.42, 4.58, 46.54], [-6.25, 0.85, 46.54], [-11.48, 2.31, 46.12], [-3.39, 6.1, 45.8], [-2.4, 1.93, 45.74], [-8.85, 3.16, 45.66], [-2.62, 4.04, 45.29], [-4.73, 3.61, 45.77], [-5.62, 5.67, 45.23], [-5.8, 2.22, 45.54], [-0.4, 4.66, 45.26], [-7.78, 6.08, 44.95], [-7.13, 3.38, 45.2], [-10.29, 6.53, 44.16], [-9.61, 2.9, 44.11], [-5.18, 1.33, 44.12], [-11.83, 5.7, 43.91], [-11.81, 2.49, 43.97], [-0.78, 0.51, 43.73], [-2.94, 0.79, 43.78], [-8.71, 6.09, 43.5], [-2.85, 5.24, 43.38], [-2.11, 2.83, 43.28], [-5.74, 5.55, 43.07], [-11.81, 4.51, 42.66], [-8.07, 0.69, 42.39], [-8.78, 4.86, 42.3], [-2.66, 4.05, 42.14], [-8.91, 2.72, 41.97], [-6.75, 2.97, 41.85], [-5.85, 0.95, 41.8], [-5.81, 4.4, 41.79], [-11.14, 2.19, 41.72], [-3.69, 0.74, 41.56], [-4.25, 3.66, 41.49], [-1.25, 0.39, 40.73], [-1.82, 4.13, 40.63], [-6.34, 5.48, 40.49], [-11.67, 1.11, 40.42], [-11.61, 4.25, 40.41], [-10.75, 6.27, 40.38], [-8.57, 6.03, 40.24], [-2.83, 0.74, 40.05], [-8.77, 1.56, 39.91], [-9.38, 4.01, 39.8], [-5.75, 1.26, 39.59], [-11.64, 2.26, 39.14], [-3.43, 6.13, 38.91], [-2.7, 1.96, 38.82], [-8.84, 2.76, 38.67], [-2.58, 4.1, 38.49], [-4.74, 3.85, 38.38], [-5.64, 5.87, 38.33], [-5.69, 2.42, 38.31], [-0.35, 4.62, 38.25], [-7.8, 6.07, 38.09], [-7.25, 3.16, 38.01], [-10.24, 6.42, 37.25], [-9.68, 2.69, 37.16], [-5.15, 1.34, 37.01], [-11.8, 5.7, 36.95], [-11.87, 2.57, 36.94], [-0.75, 0.54, 36.9], [-2.92, 0.79, 36.76], [-8.66, 6.07, 36.58], [-2.71, 5.26, 36.44], [-2.12, 2.81, 36.32], [-5.74, 5.56, 36.12], [-11.82, 4.56, 35.66], [-8.07, 0.69, 35.44], [-8.78, 4.86, 35.35], [-2.66, 4.05, 35.19], [-8.91, 2.72, 35.02], [-6.75, 2.97, 34.9], [-5.85, 0.95, 34.85], [-5.81, 4.4, 34.84], [-11.14, 2.19, 34.77], [-3.69, 0.74, 34.61], [-4.25, 3.66, 34.54], [-1.25, 0.39, 33.78], [-1.82, 4.13, 33.68], [-6.34, 5.48, 33.54], [-11.67, 1.11, 33.47], [-11.61, 4.25, 33.46], [-10.75, 6.27, 33.43], [-8.57, 6.03, 33.29], [-2.83, 0.74, 33.1], [-8.75, 1.57, 33.05], [-9.4, 4.02, 32.84], [-5.58, 1.31, 32.68], [-11.74, 2.25, 32.18], [-3.31, 6.11, 31.9], [-2.66, 1.92, 31.86], [-8.8, 2.74, 31.78], [-2.56, 4.04, 31.41], [-4.73, 3.95, 31.57], [-5.59, 5.97, 31.41], [-5.62, 2.5, 31.43], [-0.31, 4.59, 31.11], [-7.71, 6.44, 31.25], [-7.22, 3.2, 31.16], [-10.11, 6.43, 30.1], [-9.73, 2.57, 30.35], [-5.03, 1.5, 30.12], [-11.59, 5.54, 29.75], [-11.93, 2.46, 29.98], [-0.62, 0.36, 29.55], [-2.9, 0.55, 29.85], [-8.41, 6.48, 29.66], [-2.62, 5.12, 29.24], [-2.27, 2.6, 29.42], [-5.37, 5.97, 29.19], [-11.06, 4.2, 28.76], [-7.91, 1.25, 28.72], [-7.84, 4.98, 28.93], [-2.83, 3.76, 28.11], [-8.98, 3.22, 28.34], [-6.97, 3.37, 27.22], [-5.77, 1.42, 27.95], [-6.09, 4.8, 28.05], [-4.72, 3.55, 28.32], [-1.28, 3.57, 27.22], [-6.48, 6.13, 26.93]], "relaxed_positions_A": [[-1.24, 3.3, 7.39], [-0.26, 6.6, 7.38], [-4.56, 6.6, 8.6], [-2.92, 3.3, 8.61], [-6.02, 3.3, 8.44], [-1.47, 6.6, 8.44], [-4.88, 2.11, 8.43], [-2.6, 1.19, 8.43], [-4.88, 4.49, 8.43], [-2.6, 5.41, 8.43], [-0.49, 6.6, 9.79], [-1.01, 3.3, 9.79], [-4.09, 6.6, 10.64], [-3.4, 3.3, 10.64], [-1.48, 3.3, 11.86], [-6.01, 6.61, 11.86], [-3.0, 6.6, 11.86], [-4.48, 3.3, 11.86], [-1.93, 5.38, 11.86], [-5.55, 4.52, 11.86], [-1.93, 1.22, 11.86], [-5.55, 2.08, 11.86], [-3.42, 3.3, 13.08], [-4.07, 0.0, 13.08], [-1.07, 3.3, 13.94], [-0.42, 0.0, 13.94], [-4.49, 0.0, 15.16], [-2.99, 3.3, 15.16], [-5.99, 3.3, 15.16], [-1.5, 0.0, 15.16], [-4.92, 2.08, 15.16], [-2.57, 1.22, 15.16], [-4.92, 4.52, 15.16], [-2.57, 5.39, 15.16], [-0.42, 0.0, 16.38], [-1.07, 3.3, 16.38], [-4.07, 0.0, 17.25], [-3.42, 3.3, 17.25], [-1.5, 3.3, 18.46], [-5.99, 0.0, 18.46], [-2.99, 0.0, 18.46], [-4.49, 3.3, 18.46], [-1.92, 5.39, 18.46], [-5.57, 4.52, 18.46], [-1.92, 1.22, 18.46], [-5.57, 2.08, 18.46], [-3.42, 3.3, 19.68], [-4.07, 0.0, 19.68], [-1.07, 3.3, 20.55], [-0.42, 0.0, 20.55], [-4.48, 0.0, 21.79], [-2.98, 3.3, 21.79], [-5.99, 3.29, 21.77], [-1.5, 0.0, 21.76], [-4.92, 2.08, 21.77], [-2.58, 1.21, 21.77], [-4.93, 4.52, 21.8], [-2.58, 5.4, 21.78], [-0.43, 0.02, 22.98], [-1.09, 3.32, 22.99], [-4.05, 0.03, 23.96], [-3.45, 3.24, 23.86], [-1.51, 3.38, 25.2], [-6.0, 6.55, 25.0], [-3.01, 0.11, 25.25], [-4.52, 3.29, 25.06], [-1.91, 5.5, 25.21], [-5.61, 4.48, 24.96], [-1.88, 1.28, 25.22], [-5.59, 2.06, 25.27], [-3.45, 3.44, 26.26], [-4.05, 0.23, 26.49], [-7.23, 3.3, 7.39], [-6.25, 6.6, 7.38], [-10.55, 6.6, 8.6], [-8.91, 3.3, 8.61], [-0.03, 3.3, 8.44], [-7.46, 6.6, 8.44], [-10.87, 2.11, 8.43], [-8.59, 1.19, 8.43], [-10.87, 4.49, 8.43], [-8.59, 5.41, 8.43], [-6.48, 6.6, 9.79], [-7.0, 3.3, 9.79], [-10.08, 6.6, 10.64], [-9.39, 3.3, 10.64], [-7.47, 3.3, 11.86], [-0.02, 6.61, 11.86], [-8.99, 6.6, 11.86], [-10.47, 3.3, 11.86], [-7.92, 5.38, 11.86], [-11.54, 4.52, 11.86], [-7.92, 1.22, 11.86], [-11.54, 2.08, 11.86], [-9.41, 3.3, 13.08], [-10.06, 0.0, 13.08], [-7.06, 3.3, 13.94], [-6.41, 0.0, 13.94], [-10.48, 0.0, 15.16], [-8.98, 3.3, 15.16], [0.0, 3.3, 15.16], [-7.49, 0.0, 15.16], [-10.91, 2.08, 15.16], [-8.56, 1.22, 15.16], [-10.91, 4.52, 15.16], [-8.56, 5.39, 15.16], [-6.41, 0.0, 16.38], [-7.06, 3.3, 16.38], [-10.06, 0.0, 17.25], [-9.41, 3.3, 17.25], [-7.49, 3.3, 18.46], [0.0, 0.0, 18.46], [-8.98, 0.0, 18.46], [-10.48, 3.3, 18.46], [-7.91, 5.39, 18.46], [-11.56, 4.52, 18.46], [-7.91, 1.22, 18.46], [-11.56, 2.08, 18.46], [-9.41, 3.3, 19.68], [-10.06, 0.0, 19.68], [-7.06, 3.3, 20.55], [-6.41, 0.0, 20.55], [-10.48, 0.01, 21.76], [-9.0, 3.3, 21.76], [-0.02, 3.31, 21.78], [-7.5, 6.6, 21.75], [-10.92, 2.09, 21.75], [-8.57, 1.21, 21.73], [-10.91, 4.53, 21.77], [-8.56, 5.38, 21.77], [-6.42, 0.02, 22.96], [-7.07, 3.24, 22.99], [-10.06, 0.09, 23.82], [-9.45, 3.26, 23.82], [-7.55, 3.32, 25.06], [-11.96, 0.05, 25.0], [-9.06, 0.01, 25.13], [-10.52, 3.34, 25.04], [-8.03, 5.36, 24.96], [-11.57, 4.57, 25.01], [-7.92, 1.2, 25.18], [-11.6, 2.14, 25.12], [-9.44, 3.31, 26.24], [-10.23, 0.02, 26.25], [-11.78, 2.74, 48.61], [-3.8, 1.11, 48.24], [-1.06, 0.14, 47.4], [-11.66, 1.33, 47.58], [-11.45, 4.47, 47.33], [-10.53, 6.59, 47.86], [-8.45, 0.01, 46.98], [-2.74, 0.74, 47.02], [-8.87, 1.97, 46.87], [-9.42, 4.58, 46.53], [-6.25, 0.85, 46.54], [-11.48, 2.31, 46.11], [-3.39, 6.1, 45.8], [-2.4, 1.94, 45.73], [-8.85, 3.17, 45.66], [-2.62, 4.04, 45.28], [-4.73, 3.61, 45.76], [-5.62, 5.67, 45.23], [-5.8, 2.22, 45.54], [-0.4, 4.67, 45.26], [-7.78, 6.08, 44.95], [-7.13, 3.38, 45.19], [-10.29, 6.53, 44.16], [-9.61, 2.9, 44.11], [-5.18, 1.33, 44.11], [-11.83, 5.7, 43.9], [-11.81, 2.49, 43.96], [-0.78, 0.52, 43.73], [-2.94, 0.8, 43.78], [-8.71, 6.09, 43.5], [-2.85, 5.24, 43.38], [-2.11, 2.83, 43.28], [-5.74, 5.55, 43.07], [-11.81, 4.51, 42.66], [-8.07, 0.69, 42.39], [-8.78, 4.86, 42.3], [-2.66, 4.06, 42.14], [-8.91, 2.72, 41.97], [-6.75, 2.97, 41.85], [-5.85, 0.95, 41.8], [-5.81, 4.41, 41.79], [-11.14, 2.19, 41.72], [-3.69, 0.75, 41.55], [-4.25, 3.66, 41.49], [-1.25, 0.4, 40.73], [-1.82, 4.13, 40.63], [-6.34, 5.48, 40.49], [-11.67, 1.12, 40.42], [-11.61, 4.25, 40.41], [-10.75, 6.28, 40.37], [-8.57, 6.03, 40.24], [-2.83, 0.75, 40.05], [-8.77, 1.56, 39.91], [-9.38, 4.01, 39.79], [-5.75, 1.27, 39.59], [-11.64, 2.26, 39.13], [-3.43, 6.13, 38.91], [-2.7, 1.96, 38.82], [-8.84, 2.76, 38.67], [-2.58, 4.1, 38.49], [-4.74, 3.85, 38.37], [-5.64, 5.87, 38.32], [-5.69, 2.42, 38.31], [-0.35, 4.62, 38.24], [-7.8, 6.07, 38.08], [-7.25, 3.16, 38.01], [-10.24, 6.42, 37.25], [-9.68, 2.69, 37.15], [-5.15, 1.34, 37.01], [-11.8, 5.7, 36.94], [-11.87, 2.57, 36.93], [-0.75, 0.55, 36.9], [-2.92, 0.79, 36.76], [-8.66, 6.08, 36.57], [-2.71, 5.26, 36.43], [-2.12, 2.81, 36.32], [-5.74, 5.56, 36.12], [-11.82, 4.56, 35.66], [-8.07, 0.69, 35.44], [-8.78, 4.86, 35.35], [-2.66, 4.06, 35.19], [-8.91, 2.72, 35.02], [-6.75, 2.97, 34.9], [-5.85, 0.95, 34.85], [-5.81, 4.41, 34.83], [-11.14, 2.19, 34.77], [-3.69, 0.75, 34.6], [-4.25, 3.66, 34.54], [-1.25, 0.4, 33.78], [-1.82, 4.13, 33.68], [-6.34, 5.48, 33.54], [-11.67, 1.12, 33.47], [-11.61, 4.25, 33.46], [-10.75, 6.28, 33.42], [-8.57, 6.03, 33.29], [-2.83, 0.75, 33.1], [-8.75, 1.58, 33.04], [-9.4, 4.03, 32.82], [-5.58, 1.32, 32.68], [-11.75, 2.25, 32.17], [-3.31, 6.11, 31.9], [-2.66, 1.92, 31.85], [-8.8, 2.74, 31.77], [-2.55, 4.04, 31.42], [-4.72, 3.96, 31.56], [-5.59, 5.97, 31.41], [-5.61, 2.51, 31.42], [-0.31, 4.61, 31.12], [-7.71, 6.44, 31.24], [-7.21, 3.2, 31.15], [-10.11, 6.44, 30.09], [-9.72, 2.56, 30.34], [-5.02, 1.49, 30.12], [-11.59, 5.54, 29.75], [-11.92, 2.45, 29.98], [-0.62, 0.36, 29.52], [-2.91, 0.55, 29.85], [-8.42, 6.48, 29.66], [-2.62, 5.11, 29.23], [-2.27, 2.6, 29.41], [-5.38, 5.96, 29.19], [-11.07, 4.2, 28.76], [-7.9, 1.24, 28.71], [-7.85, 4.98, 28.92], [-2.83, 3.76, 28.11], [-8.98, 3.22, 28.33], [-6.97, 3.37, 27.21], [-5.77, 1.41, 27.96], [-6.09, 4.79, 28.05], [-4.73, 3.54, 28.33], [-1.28, 3.56, 27.21], [-6.47, 6.13, 26.92]], "largest_force_eV_per_A": 0.061}, "notes_on_the_results": {"warnings": ["In the slab of Y₂Ge₂O₇, the elements' potentials have shifted from the bulk's by amounts that differ by 0.28 eV, and their mean places its edges.", "Alone, the slab of Y₂Ge₂O₇ has states deep in its gap, as a face that isn't fully reconstructed does. Its bare levels, the dipole and the work may therefore be far from a real surface's, and so may the line-up where the crystals hardly bond.", "Alone, the slab of Y₂Ge₂O₇ has rearranged, moving an atom of O by 3.0 Å. Its bare levels are that slab's, and the work is measured against it.", "The joined cell is the search's own, and wasn't started again from the lower bare film, so it may not be the lowest. A lower one would have a higher work, and could have another line-up and dipole.", "The comparison with measurements had each search's own bare slabs and joined cell, so it doesn't test a work that is found this way."]}, "run_times": ["structure search with the learned potential PET-MAD and D3 (276 atoms): 1,225 s on 16 vCPUs (AMD EPYC).", "r²SCAN+rVV10 potentials and edges of a bulk crystal in our DFT code, 2 runs (12 to 44 atoms): 5 to 14 s each on 16 vCPUs (AMD EPYC).", "HSE06 band edges of a bulk crystal in our DFT code (12 atoms): 9 s on 16 vCPUs (AMD EPYC).", "HSE06 band edges of a bulk crystal in our DFT code (44 atoms): 17 s on 60 vCPUs (AMD EPYC).", "r²SCAN+rVV10 relaxation of a slab in our DFT code, 3 runs (132 to 276 atoms): 175 to 1,144 s each on 16 vCPUs (Intel Xeon).", "r²SCAN+rVV10 single point of a slab in our DFT code, 3 runs (132 to 276 atoms): 57 to 1,063 s each on 16 vCPUs (Intel Xeon).", "r²SCAN+rVV10 relaxation of the film that starts from the table's slab in our DFT code (132 atoms): 318 s on 16 vCPUs (Intel Xeon).", "r²SCAN+rVV10 single point of the film that starts from the table's slab in our DFT code (132 atoms): 93 s on 16 vCPUs (Intel Xeon).", "HSE06 band edges of ZrSiO₄, at listed points and over the zone, in our DFT code (12 atoms): 19 s on 16 vCPUs (AMD EPYC).", "HSE06 band edges of Y₂Ge₂O₇, at listed points and over the zone, in our DFT code (44 atoms): 32 s on 16 vCPUs (AMD EPYC)."]}